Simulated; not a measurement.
{"formula": "CsCeAuTe3", "space_group": "Cmcm", "property": "effective masses", "method": {"name": "r²SCAN+rVV10 without spin–orbit coupling or phonons, as the bare bands' conductivity masses, averaged over each edge's carriers at 300 K", "program": "The DFT code and BoltzTraP2 26.3.1"}, "notes": ["A carrier's mass is the harmonic mean over directions.", "The distance to the next band is the least at one k-point, among the states within 0.1 eV of the edge.", "A density-of-states mass gives the effective density of states at 300 K, and can lie under the conductivity mass where a band isn't parabolic.", "Spin–orbit coupling on its heavy atoms can change the masses markedly.", "Values are capped at 50 mₑ. A heavier mass is only rough, and the interpolation's noise can make it far too light.", "Coordinates of k are in the reciprocal axes of the conventional cell.", "The remaining notes are on the crystal's structure and ground state.", "r²SCAN leaves the 4f electron of trivalent Ce at the Fermi level, which can make an insulator a metal. A partly filled 4f shell has several states in r²SCAN, and a calculation can end in one that is up to 0.1 eV per atom above the lowest.", "Without spin–orbit coupling, a narrow gap in r²SCAN+rVV10 of a compound of Sb, Te, Hg or Tl can be too wide as well as too narrow.", "With spin–orbit coupling a gap in r²SCAN+rVV10 is usually too narrow, so it needn't be nearer the real one than the gap without."], "caution": "Some of these results are doubtful; see the notes after them.", "structure": {"cell": {"a": 4.434, "b": 16.699, "c": 11.461}, "sites": [["Cs", "4c", 0, 0.251, 0.25], ["Ce", "4a", 0, 0, 0], ["Au", "4c", 0, 0.5379, 0.25], ["Te", "4c", 0, 0.9354, 0.25], ["Te", "8f", 0, 0.3743, 0.5483]], "relaxed_in": "r²SCAN+rVV10", "starting_structure": "a guess, made by putting other elements into another crystal's structure, and relaxing or resizing it with learned potentials"}, "values": {"electron_mass_mₑ": 41, "electron_masses_by_direction_mₑ": {"along a": 15, "along c": "over 50", "along b": "over 50"}, "electron_density_of_states_mass_mₑ": 37, "effective_density_of_conduction_states_at_300_K_per_cm3": 5.5e+21, "conduction_bottom_at": "zone-boundary point k = (0.5, 0.5, 0)", "distance_to_the_next_conduction_band_eV": 0.0, "hole_mass_mₑ": 1.1, "hole_masses_by_direction_mₑ": {"along a": 0.46, "along c": 2.1, "along b": "over 50"}, "hole_density_of_states_mass_mₑ": 2.2, "effective_density_of_valence_states_at_300_K_per_cm3": 8.4e+19, "valence_top_at": "Γ", "distance_to_the_next_valence_band_eV": 0.12}, "ground_state": {"method": "r²SCAN+rVV10", "program": "dft", "energy_above_hull_meV_per_atom": 1, "magnetic_order": "none"}, "notes_on_the_results": {"notes": ["Electrons, whose edge lies at the zone-boundary point k = (0.5, 0.5, 0): 15.1 mₑ along a, 160 along c and 1700 along b, with a harmonic mean of 41.1. Their density-of-states mass, with all bands and valleys, is 36.5 mₑ. Two bands meet at the edge, to within 5 meV.", "Holes, whose edge lies at Γ: 0.46 mₑ along a, 2.11 along c and 52 along b, with a harmonic mean of 1.13. Their density-of-states mass, with all bands and valleys, is 2.24 mₑ. At the edge's own wavevector, the next band lies 0.27 eV lower. Among the states within 0.1 eV of the edge, that vertical distance falls to about 0.12 eV.", "The gap of these bands, 0.46 eV, is well under HSE06's with spin–orbit coupling, 0.80, so their edges may be other states than the real ones, or have other shapes.", "The conduction band may be cerium's 4f, which r²SCAN misplaces.", "The remaining notes are on the crystal's structure and ground state.", "Its Ce comes out tetravalent, with no moment, which is doubtful in a compound without N, O, F or Cl: in our tests Ce was trivalent in all 30 such compounds that had a gap and a measured structure, though most of their formulas ask for that. So the real crystal, if it exists, may have moments on Ce, and then a narrower gap or none, whatever the method's usual error."], "on_the_method": {"known_error": "We have no test on bands as narrow as its electrons', whose masses depend strongly on the functional, and whose real carriers often hop as small polarons."}}, "run_times": {"this_property": ["r²SCAN+rVV10 single point with band energies, 6 runs (12 atoms, 81 k-points): from 9 s (bands at 107 k-points) to 66 s (bands at 320 k-points) on 16 vCPUs, summing to 2.8 min.", "r²SCAN+rVV10 single point with band energies (12 atoms, 81 k-points, bands at 1 k-point): 26 s on 4 vCPUs (Intel Xeon).", "BoltzTraP2, band interpolation and Boltzmann transport (12 atoms, 18 bands, 517 irreducible k-points): 14 s on 4 vCPUs (AMD EPYC).", "Together these used 47 vCPU-minutes."]}}